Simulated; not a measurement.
{"material": "I4/mmm NbPd₃(001) on F-43m NbRuSb(100)", "family": "metals on semiconductors and insulators", "design": {"substrate": "NbRuSb", "film": "NbPd3", "fit": 1}, "method": "One abrupt interface between two stoichiometric slabs in vacuum, at 0 K, with the film strained to the substrate. Indices are on the axes of each space group's standard setting. Each crystal was relaxed beforehand in r²SCAN+rVV10 in VASP. The learned potential PET-MAD ranked its faces and endings, and with D3 chose the arrangement, and but for magnetic metals and some other magnets set the film's thinning and inner displacements and each slab's far face, which DFT holds as they are. r²SCAN+rVV10 in our DFT code (PAW, 480 eV, dipole correction) relaxed up to 6 Å on each side of the interface, and the same atoms of each slab alone, for up to three pairs of endings. The values are those of the pair with the highest work of separation less the cost of its two cuts, which is the potential's less what the bare slabs gain in DFT. Band edges are those of the unstrained bulk crystals in HSE06, plus any spin–orbit shift from r²SCAN in VASP, lined up by the atoms' potentials in each slab's middle, and followed to the interface along any field there.", "check_against_measurements": {"summary": "The barriers were compared with published measurements on 249 pairs, whatever face was measured and with a pair's two barriers related by its measured gap, and were 0.45 eV off for electrons and 0.53 for holes (root mean square), with the largest misses on wide gaps. Their differences between two substrates under one metal beat predicting none, though for electrons only narrowly without the gaps of over 5 eV, but those between two metals on one substrate didn't: they were 0.44 eV off against 0.38, though 70% of those measured at 0.2 eV or more had the right sign. The works were compared with those of 62 pairs, mostly from liquid drops on ceramics or glass and then raised by 28% (the median by which the solid metals' calculated surface energies exceed their liquids' measured surface tensions), and were 0.76 J/m² too high on average, most of all on nitrides, SiC and diamond, and their differences were worse than predicting none (1.04 against 0.54 J/m²). The dipole is unchecked. Where two metals' barriers were calculated to differ by 0.65 eV or more, the measured difference was typically a third of that, so a ranking of metals is the calculation's, and may not hold in real contacts. The 25 electron barriers that were calculated at 0.6 eV or less, with 1.5 eV or more for holes, were 0.5 eV too low on average. About a fifth of the library was added after this comparison: most of its magnets, ordered alloys and semimetals, every crystal of over 24 atoms, and those with Pr, Nd or a noble gas. Eleven electron barriers with those metals, seven of them Cr's, were then 0.77 eV off, or 0.43 without Cr on BN, which was 2.2 eV too low. Three more were stopped unfinished.", "properties": {"electron barrier": {"bar": "missed, with an error in a change of substrate of 0.63 eV, against a bar of 0.40 and 1.31 for predicting no change", "least_change_taken_as_resolved": "0.65 eV"}, "hole barrier": {"bar": "missed, with an error in a change of substrate of 0.80 eV, against a bar of 0.40 and 1.71 for predicting no change", "least_change_taken_as_resolved": "0.8 eV"}}, "failed": {"a barrier's change between two metals on one substrate": "an error of 0.44 eV, against a bar of 0.40 and 0.38 for predicting no change", "work of separation": "an error in a change of 1.04 J/m², against a bar of 0.45 and 0.54 for predicting no change"}}, "known_limit": "Against measurements of liquid metals on crystals with a gap, this method's works of separation did worse than predicting no change. They are those of ideal, clean faces, and can be many times the measured ones, above all on diamond, SiC and nitrides. Our DFT code often warns that a k-mesh, which is shifted off Γ, lacks the crystal's symmetry. For 107 bulk crystals with that warning, the HSE06 gaps were within 0.1 eV of VASP's. Its effect on the slabs is untested.", "warnings": ["Nothing tests how far the two crystals would react in time, or whether this interface could be grown. Other faces, endings or oxygen contents can give very different values."], "caution": "Some of these results are doubtful; see the notes after them.", "substrate": {"formula": "NbRuSb", "space_group": "F-43m", "lattice_lengths_A": [6.15, 6.15, 6.15], "face": "(100)", "cells_in_the_ending": 2, "outer_planes_before_relaxing": "Ru, Nb₂Sb₂ at 1.5 Å", "on_the_relaxed_bare_face": "each element's outermost atom lies at a depth of 0.0 Å for Ru, 1.1 Å for Sb and 1.3 Å for Nb", "hse06_gap_eV": 0.99, "r2scan_rvv10_gap_without_spin_orbit_coupling_eV": 0.56, "spin_orbit_coupling_included": true, "bare_ionisation_energy_eV": 4.55, "bare_electron_affinity_eV": 3.56}, "film": {"formula": "NbPd3", "space_group": "I4/mmm", "lattice_lengths_A": [3.896, 3.896, 7.995], "face": "(001)", "cells_in_the_ending": 1, "outer_planes_before_relaxing": "NbPd, Pd₂ at 2.0 Å", "on_the_relaxed_bare_face": "each element's outermost atom lies at a depth of 0.0 Å for Pd and 0.1 Å for Nb", "note": "The lattice lengths are the unstrained crystal's, and the bare levels the strained film's.", "bare_work_function_eV": 4.78}, "fit": "5 cells of NbPd₃(001) on 4 of NbRuSb(100), with [2-10] along [01-1], in 75.6 Å² and 156 atoms; the film is strained by −0.2% and −0.2% in the plane and +0.3% along its normal", "values": {"electron_barrier_eV": 0.36, "hole_barrier_eV": 0.63, "work_of_separation_J_per_m2": 3.63, "shortest_distance_across_A": 2.55, "interface_dipole_eV": 0.85}, "standard_errors": {}, "definitions": {"electron_barrier_eV": "The substrate's conduction edge less the Fermi level.", "hole_barrier_eV": "The Fermi level less the substrate's valence edge.", "work_of_separation_J_per_m2": "The energy to part the interface into two relaxed slabs, with the film still strained.", "shortest_distance_across_A": "The shortest distance between an atom of the substrate and one of the film.", "interface_dipole_eV": "How far joining raises the film's levels against the substrate's, from where a common vacuum level puts them."}, "search": ["the learned potential PET-MAD, with D3's dispersion, relaxed 32 placings of 2 pairs of endings, and has a work of separation of 3.68 J/m² for this one", "NbRuSb(100) is made neutral by a partly filled outer plane, and ends, before relaxing and in 2 cells of its face, in Ru, Nb₂Sb₂ at 1.5 Å", "NbPd₃ ends, before relaxing and in one cell of its face, in NbPd, Pd₂ at 2.0 Å"], "other_endings": ["in the same DFT with NbPd₃ ending in Pd₂, NbPd at 2.0 Å, which ranks 0.71 J/m² behind: electron barrier 0.28 eV, hole barrier 0.71 eV, dipole +0.56 eV and work of separation 2.91 J/m², with a bare work function of 4.40 eV for NbPd₃ and Pd–Ru nearest across (its joined cell's furthest atom, of Pd, moved 1.06 Å; less sure, for charge in r²SCAN's own bands, states deep in a bare slab's gap and the start of a reaction or of mixing)"], "bonding": "shortest distance across 2.55 Å (Nb–Ru, the film's atom first); contacts within 1.17 times their covalent radii and 0.7 Å of both atoms' shortest: Nb–Ru 5.3 per nm² at 2.55–2.57 Å, Pd–Ru 5.3 per nm² at 2.63–2.65 Å, Pd–Sb 5.3 per nm² at 2.79–2.85 Å, Pd–Nb 5.3 per nm² at 2.88–2.91 Å, Nb–Sb 5.3 per nm² at 3.01–3.10 Å, Nb–Nb 5.3 per nm² at 3.08–3.26 Å", "structure": {"cell_A": [[0.0, 8.697, 0.0], [-8.697, 0.0, 0.0], [0.0, 0.0, 50.4]], "symbols": "Ru Nb Sb Nb Sb Ru Ru Nb Sb Nb Sb Ru Ru Nb Sb Nb Sb Ru Ru Nb Sb Nb Sb Ru Ru Nb Sb Nb Sb Ru Ru Nb Sb Nb Sb Ru Ru Nb Sb Nb Sb Ru Ru Nb Sb Nb Sb Ru Ru Nb Sb Nb Sb Ru Ru Nb Sb Nb Sb Ru Ru Nb Sb Nb Sb Ru Ru Nb Sb Nb Sb Ru Ru Nb Sb Nb Sb Ru Ru Nb Sb Nb Sb Ru Ru Nb Sb Nb Sb Ru Ru Nb Sb Nb Sb Ru Pd Pd Nb Pd Pd Pd Nb Pd Pd Pd Nb Pd Pd Pd Nb Pd Pd Pd Nb Pd Pd Pd Nb Pd Pd Pd Nb Pd Pd Pd Nb Pd Pd Pd Nb Pd Pd Pd Nb Pd Pd Pd Nb Pd Pd Pd Nb Pd Pd Pd Nb Pd Pd Pd Nb Pd Pd Pd Nb Pd", "substrate_atoms": 96, "positions_from_the_learned_potential_A": [[-6.52, 4.36, 7.53], [-6.52, 2.33, 8.84], [-0.25, 4.35, 8.55], [-2.17, 2.02, 8.84], [-4.1, 4.35, 8.55], [-8.69, 2.18, 10.26], [-8.7, 6.53, 10.27], [-4.33, 4.35, 11.77], [-2.17, 2.17, 11.82], [-0.01, 4.35, 11.77], [-6.52, 2.18, 11.82], [-6.52, 4.35, 13.32], [-2.17, 4.35, 13.32], [-6.52, 2.17, 14.85], [0.0, 4.35, 14.85], [-6.52, 6.52, 14.85], [0.0, 0.0, 14.85], [-0.0, 2.17, 16.39], [-0.0, 6.52, 16.39], [-4.35, 4.35, 17.93], [-6.52, 6.52, 17.93], [0.0, 4.35, 17.93], [-6.52, 2.17, 17.93], [-6.52, 4.35, 19.47], [-2.17, 4.35, 19.47], [-2.17, 6.52, 21.0], [0.0, 4.35, 21.0], [-2.17, 2.17, 21.0], [0.0, 0.0, 21.0], [0.0, 2.17, 22.54], [0.0, 6.52, 22.54], [-4.35, 4.35, 24.08], [-6.52, 6.52, 24.08], [0.0, 4.35, 24.08], [-6.52, 2.17, 24.08], [-6.52, 4.35, 25.62], [-2.17, 4.35, 25.62], [-2.17, 6.53, 27.15], [-0.01, 4.34, 27.12], [-2.18, 2.17, 27.15], [-0.0, 8.69, 27.15], [-0.02, 2.17, 28.67], [-0.01, 6.5, 28.68], [-0.02, 8.67, 30.25], [-2.18, 2.02, 30.29], [-0.03, 4.3, 30.14], [-6.51, 2.2, 30.17], [-2.17, 4.34, 31.5], [-2.17, 0.01, 7.53], [-2.17, 6.68, 8.84], [-4.59, 0.01, 8.55], [-6.52, 6.37, 8.84], [-8.45, 0.01, 8.55], [-4.35, 6.53, 10.26], [-4.35, 2.18, 10.27], [-8.68, 0.0, 11.77], [-6.52, 6.52, 11.82], [-4.36, 0.0, 11.77], [-2.17, 6.53, 11.82], [-2.17, 0.0, 13.32], [-6.52, 0.0, 13.32], [-2.17, 6.52, 14.85], [-4.35, 0.0, 14.85], [-2.17, 2.17, 14.85], [-4.35, 4.35, 14.85], [-4.35, 6.52, 16.39], [-4.35, 2.17, 16.39], [0.0, 0.0, 17.93], [-2.17, 2.17, 17.93], [-4.35, 0.0, 17.93], [-2.17, 6.52, 17.93], [-2.17, 0.0, 19.47], [-6.52, 0.0, 19.47], [-6.52, 2.17, 21.0], [-4.35, 0.0, 21.0], [-6.52, 6.52, 21.0], [-4.35, 4.35, 21.0], [-4.35, 6.52, 22.54], [-4.35, 2.17, 22.54], [0.0, 0.0, 24.08], [-2.17, 2.17, 24.08], [-4.35, 0.0, 24.08], [-2.17, 6.52, 24.08], [-2.17, 0.0, 25.62], [-6.52, 0.0, 25.62], [-6.53, 2.18, 27.14], [-4.35, 0.0, 27.16], [-6.52, 6.52, 27.14], [-4.34, 4.35, 27.12], [-4.33, 6.52, 28.67], [-4.34, 2.19, 28.69], [-4.32, 4.39, 30.13], [-6.53, 6.49, 30.17], [-4.33, 0.02, 30.25], [-2.17, 6.67, 30.29], [-6.52, 8.69, 31.61], [-6.53, 0.0, 42.87], [-5.66, 2.61, 42.87], [-7.39, 1.74, 41.02], [-4.79, 0.87, 41.0], [-5.66, 2.61, 38.99], [-6.53, 0.0, 38.99], [-4.78, 0.86, 36.99], [-7.39, 1.71, 36.99], [-6.53, 0.0, 34.87], [-5.66, 2.61, 35.04], [-7.29, 2.04, 33.02], [-4.56, 0.97, 32.98], [-3.05, 1.74, 42.87], [-2.18, 4.35, 42.87], [-3.91, 3.48, 41.02], [-1.31, 2.61, 41.0], [-2.18, 4.35, 38.99], [-3.05, 1.74, 38.99], [-1.3, 2.6, 37.0], [-3.9, 3.47, 37.0], [-2.99, 1.74, 35.03], [-2.18, 4.35, 34.95], [-4.0, 3.48, 33.1], [-1.14, 2.4, 32.93], [-4.79, 5.22, 42.87], [-3.92, 7.83, 42.87], [-5.65, 6.96, 41.02], [-3.05, 6.09, 41.0], [-3.92, 7.83, 38.99], [-4.79, 5.22, 38.99], [-3.06, 6.09, 37.0], [-5.67, 6.99, 36.98], [-4.79, 5.19, 35.06], [-3.94, 7.85, 35.02], [-5.78, 6.66, 33.02], [-3.22, 6.28, 32.94], [-1.31, 6.96, 42.87], [-0.44, 0.87, 42.87], [-2.18, 0.0, 41.02], [-8.27, 7.83, 41.0], [-0.44, 0.87, 38.99], [-1.31, 6.96, 38.99], [-8.27, 7.84, 36.98], [-2.18, 0.0, 37.0], [-1.36, 6.96, 35.03], [-0.42, 0.86, 35.02], [-2.19, 8.69, 32.55], [-8.5, 7.74, 32.97], [-8.27, 3.48, 42.87], [-7.4, 6.09, 42.87], [-0.44, 5.22, 41.02], [-6.53, 4.35, 41.0], [-7.4, 6.09, 38.99], [-8.27, 3.48, 38.99], [-6.53, 4.35, 37.05], [-0.47, 5.24, 37.0], [-8.26, 3.51, 35.06], [-7.4, 6.09, 35.04], [-0.37, 5.22, 33.09], [-6.52, 4.35, 31.86]], "relaxed_positions_A": [[-6.52, 4.36, 7.53], [-6.52, 2.33, 8.84], [-0.25, 4.35, 8.55], [-2.17, 2.02, 8.84], [-4.1, 4.35, 8.55], [-8.69, 2.18, 10.26], [-8.7, 6.53, 10.27], [-4.33, 4.35, 11.77], [-2.17, 2.17, 11.82], [-0.01, 4.35, 11.77], [-6.52, 2.18, 11.82], [-6.52, 4.35, 13.32], [-2.17, 4.35, 13.32], [-6.52, 2.17, 14.85], [0.0, 4.35, 14.85], [-6.52, 6.52, 14.85], [0.0, 0.0, 14.85], [0.0, 2.17, 16.39], [0.0, 6.52, 16.39], [-4.35, 4.35, 17.93], [-6.52, 6.52, 17.93], [0.0, 4.35, 17.93], [-6.52, 2.17, 17.93], [-6.52, 4.35, 19.47], [-2.17, 4.35, 19.47], [-2.17, 6.52, 21.0], [0.0, 4.35, 21.0], [-2.17, 2.17, 21.0], [0.0, 0.0, 21.0], [0.0, 2.17, 22.54], [0.0, 6.52, 22.54], [-4.35, 4.35, 24.08], [-6.52, 6.52, 24.08], [0.0, 4.35, 24.08], [-6.52, 2.17, 24.08], [-6.52, 4.35, 25.62], [-2.17, 4.35, 25.62], [-2.17, 6.53, 27.17], [-0.0, 4.35, 27.14], [-2.18, 2.16, 27.17], [0.0, 8.69, 27.16], [-0.02, 2.17, 28.68], [-0.01, 6.5, 28.7], [-0.03, 8.67, 30.25], [-2.17, 1.99, 30.32], [-0.02, 4.3, 30.19], [-6.51, 2.3, 30.22], [-2.18, 4.35, 31.43], [-2.17, 0.01, 7.53], [-2.17, 6.68, 8.84], [-4.59, 0.01, 8.55], [-6.52, 6.37, 8.84], [-8.45, 0.01, 8.55], [-4.35, 6.53, 10.26], [-4.35, 2.18, 10.27], [-8.68, 0.0, 11.77], [-6.52, 6.52, 11.82], [-4.36, 0.0, 11.77], [-2.17, 6.53, 11.82], [-2.17, 0.0, 13.32], [-6.52, 0.0, 13.32], [-2.17, 6.52, 14.85], [-4.35, 0.0, 14.85], [-2.17, 2.17, 14.85], [-4.35, 4.35, 14.85], [-4.35, 6.52, 16.39], [-4.35, 2.17, 16.39], [0.0, 0.0, 17.93], [-2.17, 2.17, 17.93], [-4.35, 0.0, 17.93], [-2.17, 6.52, 17.93], [-2.17, 0.0, 19.47], [-6.52, 0.0, 19.47], [-6.52, 2.17, 21.0], [-4.35, 0.0, 21.0], [-6.52, 6.52, 21.0], [-4.35, 4.35, 21.0], [-4.35, 6.52, 22.54], [-4.35, 2.17, 22.54], [0.0, 0.0, 24.08], [-2.17, 2.17, 24.08], [-4.35, 0.0, 24.08], [-2.17, 6.52, 24.08], [-2.17, 0.0, 25.62], [-6.52, 0.0, 25.62], [-6.53, 2.19, 27.16], [-4.35, 0.01, 27.16], [-6.52, 6.51, 27.16], [-4.35, 4.35, 27.14], [-4.33, 6.53, 28.68], [-4.34, 2.19, 28.7], [-4.33, 4.39, 30.19], [-6.54, 6.4, 30.22], [-4.32, 0.03, 30.25], [-2.19, 6.71, 30.32], [-6.52, 8.7, 31.43], [-6.52, 0.0, 42.85], [-5.65, 2.61, 42.85], [-7.39, 1.74, 41.0], [-4.79, 0.87, 40.98], [-5.66, 2.61, 38.97], [-6.52, 0.0, 38.97], [-4.78, 0.87, 36.98], [-7.4, 1.74, 36.98], [-6.52, 0.0, 34.98], [-5.67, 2.61, 35.0], [-7.33, 1.79, 33.07], [-4.61, 0.97, 32.96], [-3.04, 1.74, 42.85], [-2.17, 4.35, 42.85], [-3.91, 3.48, 41.0], [-1.31, 2.61, 40.98], [-2.18, 4.35, 38.97], [-3.05, 1.74, 38.97], [-1.29, 2.61, 36.98], [-3.9, 3.47, 36.97], [-2.99, 1.72, 35.01], [-2.18, 4.35, 34.94], [-3.91, 3.43, 33.09], [-1.15, 2.43, 32.95], [-4.78, 5.22, 42.85], [-3.91, 7.83, 42.85], [-5.65, 6.96, 41.0], [-3.05, 6.09, 40.98], [-3.92, 7.83, 38.97], [-4.78, 5.22, 38.97], [-3.06, 6.09, 36.98], [-5.65, 6.95, 36.98], [-4.8, 5.18, 34.97], [-3.93, 7.85, 35.01], [-5.72, 6.91, 33.07], [-3.2, 6.26, 32.95], [-1.31, 6.96, 42.85], [-0.44, 0.87, 42.85], [-2.17, 0.0, 41.0], [-8.27, 7.83, 40.98], [-0.44, 0.87, 38.97], [-1.31, 6.96, 38.97], [-8.27, 7.83, 36.98], [-2.18, 0.0, 37.0], [-1.36, 6.98, 35.01], [-0.43, 0.85, 35.01], [-2.18, 8.7, 32.69], [-8.44, 7.73, 32.96], [-8.26, 3.48, 42.85], [-7.39, 6.09, 42.85], [-0.43, 5.22, 41.0], [-6.53, 4.35, 40.98], [-7.39, 6.09, 38.97], [-8.26, 3.48, 38.97], [-6.52, 4.35, 37.03], [-0.45, 5.23, 36.97], [-8.25, 3.52, 34.97], [-7.38, 6.09, 35.0], [-0.44, 5.27, 33.09], [-6.52, 4.35, 32.11]], "largest_force_eV_per_A": 0.04}, "notes_on_the_results": {"warnings": ["Alone, the slab of NbRuSb has states deep in its gap, as a face that isn't fully reconstructed does. Its bare levels, the dipole and the work may therefore be far from a real surface's, and so may the line-up where the crystals hardly bond."]}, "run_times": ["structure search with the learned potential PET-MAD and D3 (156 atoms): 328 s on 16 vCPUs (AMD EPYC).", "r²SCAN+rVV10 potentials and edges of a bulk crystal in our DFT code (3 atoms): 7 s on 16 vCPUs (Intel Xeon).", "HSE06 band edges of a bulk crystal in our DFT code (3 atoms): 9 s on 16 vCPUs (AMD EPYC).", "r²SCAN+rVV10 relaxation of a slab in our DFT code, 5 runs (60 to 156 atoms): 33 to 679 s each on 16 vCPUs (AMD EPYC, Intel Xeon).", "r²SCAN+rVV10 single point of a slab in our DFT code, 2 runs (156 atoms): 359 to 511 s each on 60 vCPUs (Intel Xeon).", "r²SCAN+rVV10 single point of a slab in our DFT code, 3 runs (60 to 96 atoms): 38 to 278 s each on 16 vCPUs (Intel Xeon)."]}